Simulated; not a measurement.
{"formula": "Rh4Sn3Bi", "space_group": "Pm", "property": "Bader charges", "method": {"name": "r²SCAN, with Bader's analysis of the density", "program": "our DFT code", "known_error": "In our tests on over 100 crystals, our DFT code's and VASP's mean charges of an element differed by 0.01 e in the median, and by about 0.3 e at most, in perchlorates, where our DFT code's match a calculation with all the electrons."}, "notes": ["Sites are numbered by element in the order of the structure's list, and are given only where an element's atoms differ by 0.05 e or more.", "A Bader charge is not an oxidation state: in a salt it's usually smaller, and in an alloy it also counts how the atoms share the space.", "Our own script averages the atoms' charges, and gives any maximum of the density on a bond between two like atoms of a non-metal or metalloid to those atoms.", "Electrons between the atoms, as in an electride, count as an atom's unless the density has a maximum there.", "The values leave out spin–orbit coupling."], "structure": {"cell": {"a": 5.819, "b": 3.963, "c": 6.655, "beta": 90.11}, "sites": [["Rh", "1a", 0, 0, 0], ["Rh", "1a", 0.492, 0, 0.9294], ["Rh", "1b", 0.0092, 0.5, 0.44], ["Rh", "1b", 0.5071, 0.5, 0.507], ["Sn", "1a", 0.2885, 0, 0.3121], ["Sn", "1a", 0.794, 0, 0.6311], ["Sn", "1b", 0.2087, 0.5, 0.8051], ["Bi", "1b", 0.709, 0.5, 0.1316]], "relaxed_in": "r²SCAN", "starting_structure": "a guess, made by putting other elements into another crystal's structure, and relaxing or resizing it with learned potentials"}, "values": {"mean_charges_e": {"Rh": -0.63, "Sn": 0.67, "Bi": 0.49}, "charges_of_unlike_sites_e": {"Rh1": -0.63, "Rh2": -0.58, "Rh3": -0.67, "Rh4": -0.63}, "mean_basin_volumes_Å3": {"Rh": 19.1, "Sn": 18.5, "Bi": 21.5}}, "ground_state": {"method": "r²SCAN", "program": "our DFT code", "energy_above_hull_meV_per_atom": 2, "magnetic_order": "none"}, "run_times": {"this_property": ["Our DFT code, r²SCAN single point with Bader charges (8 atoms, 540 k-points): 21 s on 16 vCPUs (AMD EPYC)."]}}